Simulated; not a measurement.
{"formula": "BaAgB3S6", "space_group": "Cc", "property": "Bader charges", "method": {"name": "r²SCAN, with Bader's analysis of the density", "program": "our DFT code", "known_error": "In our tests on over 100 crystals, our DFT code's and VASP's mean charges of an element differed by 0.01 e in the median, and by about 0.3 e at most, in perchlorates, where our DFT code's match a calculation with all the electrons."}, "notes": ["Sites are numbered by element in the order of the structure's list, and are given only where an element's atoms differ by 0.05 e or more.", "A Bader charge is not an oxidation state: in a salt it's usually smaller, and in an alloy it also counts how the atoms share the space.", "Our own script averages the atoms' charges, and gives any maximum of the density on a bond between two like atoms of a non-metal or metalloid to those atoms.", "The remaining notes are on the crystal's structure and ground state.", "r²SCAN puts Cu's and Ag's filled d levels too high, so such a compound's gap is typically 0.6 to 1.1 eV too narrow, and can close."], "structure": {"cell": {"a": 15.335, "b": 8.971, "c": 8.278, "beta": 118.25}, "sites": [["Ag", "4a", 0, 0.1153, 0], ["Ba", "4a", 0.1608, 0.372, 0.4633], ["B", "4a", 0.2026, 0.0449, 0.8953], ["B", "4a", 0.3294, 0.3174, 0.9184], ["B", "4a", 0.4194, 0.0085, 0.9891], ["S", "4a", 0.0244, 0.3953, 0.0317], ["S", "4a", 0.089, 0.0365, 0.3587], ["S", "4a", 0.2093, 0.2479, 0.8814], ["S", "4a", 0.3029, 0.0832, 0.4341], ["S", "4a", 0.3263, 0.4912, 0.3588], ["S", "4a", 0.4422, 0.2083, 0.9982]], "relaxed_in": "r²SCAN", "starting_structure": "a guess, made by putting other elements into another crystal's structure, and relaxing or resizing it with learned potentials"}, "values": {"mean_charges_e": {"Ag": 0.46, "Ba": 1.55, "B": 1.77, "S": -1.22}, "charges_of_unlike_sites_e": {"S1": -1.21, "S2": -1.15, "S3": -1.28, "S4": -1.26, "S5": -1.19, "S6": -1.24}, "mean_basin_volumes_Å3": {"Ag": 23.2, "Ba": 27.3, "B": 4.5, "S": 31.1}}, "ground_state": {"method": "r²SCAN", "program": "our DFT code", "energy_above_hull_meV_per_atom": 0, "magnetic_order": "none"}, "run_times": {"this_property": ["Our DFT code, r²SCAN single point with Bader charges (22 atoms, 96 k-points): 27 s on 16 vCPUs (AMD EPYC)."]}}